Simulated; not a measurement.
{"series": "Slip in bcc Nb", "what_changes": "the fault or slip", "about": "These values are gathered from the members' own records, and the series may have further members that aren't given here. A pair of members is compared in the methods that have both. The methods disagree on it if two put it in opposite orders, each by more than any stated margin, and it's otherwise too close to tell if one is within that margin. Signs are counted likewise. A percentage is null where the mean size is within the margin. Agreement between methods doesn't show that they're right.", "quantities": [{"quantity": "the highest energy on the straight path, in mJ/m²", "methods_and_checks": ["r²SCAN relaxed a member in our DFT code, with plane waves and PAW, and any other functional is a single point on that structure, scaled to its own volume but for HSE06 and TASK. The energy of slip hasn't been checked against measurements."], "members": [{"member": "slip by 1/2[1 -1 1] on (1 1 0)", "r2SCAN": 670.0, "PBEsol": 706.0, "RPBE": 633.0, "LDA": 720.0}, {"member": "slip by 1/2[1 1 -1] on (1 1 2)", "r2SCAN": 791.0, "PBEsol": 833.0, "RPBE": 746.0, "LDA": 851.0}, {"member": "slip by [0 0 1] on (1 0 0)", "r2SCAN": 2041.0, "PBEsol": 2106.0, "RPBE": 1919.0, "LDA": 2122.0}, {"member": "slip by [0 0 1] on (1 1 0)", "r2SCAN": 1377.0, "PBEsol": 1458.0, "RPBE": 1317.0, "LDA": 1479.0, "r2SCAN in VASP": 1381.0}], "agreement": {"margin": 5.0, "all methods": {"on_each_member's_sign": {"agree": 4, "disagree": 0}, "on_each_pair's_order": {"agree": 6, "disagree": 0}}, "PBEsol against r2SCAN": {"on_each_member's_sign": {"agree": 4, "disagree": 0}, "on_each_pair's_order": {"agree": 6, "disagree": 0}, "mean_difference": 56.0, "mean_absolute_difference_as_percent_of_the_mean_size": 4.6, "mean_absolute_difference_in_changes_between_members_as_percent_of_their_mean_size": 3.4}, "RPBE against r2SCAN": {"on_each_member's_sign": {"agree": 4, "disagree": 0}, "on_each_pair's_order": {"agree": 6, "disagree": 0}, "mean_difference": -66.0, "mean_absolute_difference_as_percent_of_the_mean_size": 5.4, "mean_absolute_difference_in_changes_between_members_as_percent_of_their_mean_size": 5.7}, "LDA against r2SCAN": {"on_each_member's_sign": {"agree": 4, "disagree": 0}, "on_each_pair's_order": {"agree": 6, "disagree": 0}, "mean_difference": 73.2, "mean_absolute_difference_as_percent_of_the_mean_size": 6.0, "mean_absolute_difference_in_changes_between_members_as_percent_of_their_mean_size": 3.8}}}]}